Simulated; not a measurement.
{"series": "Local modes of C_O–F_O in bixbyite In₂O₃, by charge", "what_changes": "the charge", "about": "These values are gathered from the members' own records, and the series may have further members that aren't given here. A pair of members is compared in the methods that have both. The methods disagree on it if two put it in opposite orders, each by more than any stated margin, and it's otherwise too close to tell if one is within that margin. Signs are counted likewise. A percentage is null where the mean size is within the margin. Agreement between methods doesn't show that they're right.", "quantities": [{"quantity": "the harmonic wavenumber of the highest local vibrational mode of the defect's light atoms and their neighbours, in cm⁻¹", "methods_and_checks": ["Plane-wave PAW DFT in VASP, by finite displacements, in cells of 64 to 224 sites. Each method relaxes the defect itself, on one fixed lattice. A mode counts as local only outside the host's phonon bands, so a defect with none may still vibrate faster than one whose mode lies in a gap between them. Another method's value is for the mode that is highest in r²SCAN, though it may not be that method's own highest. It's r²SCAN's value times their ratio, which may be from a smaller cell or fewer k-points. A small v is a vacancy. For modes of heavier atoms, r²SCAN passed a check against 45 measured lines in semiconductors, with none in an oxide. It found no mode for one. Its harmonic values of the rest were 2.0% off on average and 9% at worst, and its changes between defects in one host were 8% off, with the right sign in 269 of the 270 that were over 3%. HSE06 was about 2% off, and PBEsol and RPBE 3 to 4% too low."], "members": [{"member": "-1", "note": "In r²SCAN it lies 19% above the host's phonon bands. The light atom with the largest share is C (92%), which is nearest to In at 2.12 Å and In at 2.12 Å.", "r²SCAN": 749.0, "HSE06": 753.0, "PBEsol": 724.0, "RPBE": 752.0}, {"member": "+1", "note": "In r²SCAN it lies 14% above the host's phonon bands. The light atom with the largest share is C (74%), which is nearest to O at 1.58 Å and In at 2.12 Å.", "r²SCAN": 715.0, "HSE06": 760.0, "PBEsol": 743.0, "RPBE": 718.0}], "agreement": {"margin": 10.0, "all methods": {"on_each_member's_sign": {"agree": 2, "disagree": 0}, "on_each_pair's_order": {"agree": 0, "disagree": 1}}, "HSE06 against r²SCAN": {"on_each_member's_sign": {"agree": 2, "disagree": 0}, "on_each_pair's_order": {"agree": 0, "disagree": 0, "too_close_to_tell": 1}, "mean_difference": 24.5, "mean_absolute_difference_as_percent_of_the_mean_size": 3.3, "mean_absolute_difference_in_changes_between_members_as_percent_of_their_mean_size": 120.6}, "PBEsol against r²SCAN": {"on_each_member's_sign": {"agree": 2, "disagree": 0}, "on_each_pair's_order": {"agree": 0, "disagree": 1}, "mean_difference": 1.5, "mean_absolute_difference_as_percent_of_the_mean_size": 3.6, "mean_absolute_difference_in_changes_between_members_as_percent_of_their_mean_size": 155.9}, "RPBE against r²SCAN": {"on_each_member's_sign": {"agree": 2, "disagree": 0}, "on_each_pair's_order": {"agree": 1, "disagree": 0}, "mean_difference": 3.0, "mean_absolute_difference_as_percent_of_the_mean_size": 0.4, "mean_absolute_difference_in_changes_between_members_as_percent_of_their_mean_size": 0.0}}}]}